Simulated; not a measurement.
{"formula": "SnTa4Se8", "space_group": "P6_3/mmc", "property": "Bader charges", "method": {"name": "r²SCAN, with Bader's analysis of the density", "program": "our DFT code", "known_error": "In our tests on over 100 crystals, our DFT code's and VASP's mean charges of an element differed by 0.01 e in the median, and by about 0.3 e at most, in perchlorates, where our DFT code's match a calculation with all the electrons."}, "notes": ["Sites are numbered by element in the order of the structure's list, and are given only where an element's atoms differ by 0.05 e or more.", "A Bader charge is not an oxidation state: in a salt it's usually smaller, and in an alloy it also counts how the atoms share the space.", "Our own script averages the atoms' charges, and gives any maximum of the density on a bond between two like atoms of a non-metal or metalloid to those atoms.", "Electrons between the atoms, as in an electride, count as an atom's unless the density has a maximum there.", "The values leave out spin–orbit coupling."], "values": {"mean_charges_e": {"Sn": 1.03, "Ta": 1.54, "Se": -0.9}, "charges_of_unlike_sites_e": {"Ta1": 1.58, "Ta2": 1.53, "Se1": -0.84, "Se2": -0.92}, "mean_basin_volumes_Å3": {"Sn": 25.9, "Ta": 14.4, "Se": 28.8}}, "structure": {"cell": {"a": 6.966, "c": 15.064}, "sites": [["Sn", "2a", 0, 0, 0], ["Ta", "2b", 0, 0, 0.25], ["Ta", "6h", 0.4893, 0.9786, 0.25], ["Se", "4f", "1/3", "2/3", 0.134], ["Se", "12k", 0.1693, 0.3386, 0.6423]], "relaxed_in": "r²SCAN", "starting_structure": "a guess, made by putting other elements into another crystal's structure, and relaxing or resizing it with learned potentials"}, "ground_state": {"method": "r²SCAN", "program": "our DFT code", "energy_above_hull_meV_per_atom": 0, "magnetic_order": "none"}, "notes_on_the_results": {"notes": ["The remaining notes are on the crystal's structure and ground state.", "The crystal's relaxation began in space group P6_3mc with 26 atoms in the primitive cell, and ended within 0.03 Å of the higher symmetry of space group P6_3/mmc."]}, "run_times": {"this_property": ["Our DFT code, r²SCAN single point with Bader charges (26 atoms, 196 k-points): 41 s on 16 vCPUs (Intel Xeon)."]}}